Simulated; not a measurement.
{"series": "Adsorption of the hydrides of Si, P, S and Cl on α-cristobalite SiO₂(101) with 4.9 NH₂ per nm²", "what_changes": "the element", "about": "These values are gathered from the members' own records, and the series may have further members that aren't given here. A pair of members is compared in the methods that have both. The methods disagree on it if two put it in opposite orders, each by more than any stated margin, and it's otherwise too close to tell if one is within that margin. Signs are counted likewise. A percentage is null where the mean size is within the margin. Agreement between methods doesn't show that they're right.", "quantities": [{"quantity": "adsorption energy, in eV", "methods_and_checks": ["Plane-wave PAW DFT, with one adsorbate in a periodic slab's cell. A learned potential proposed the poses, r²SCAN+rVV10 relaxed the best, and the other functionals took its lowest structure, which they relaxed again on metals and left as it was elsewhere, so another form may be lower in them. Each value is for the lowest structure found in which the adsorbate stays whole, counted from the clean slab and the free adsorbate, and is negative for binding. A member that reacted in every start, or in effect in its lowest structure, is missing. Reactions weren't searched for and no barrier was calculated, so a member with no remark on a lower product may be only metastable too. Members can also differ in their cell, as each one's coverage shows, and unlike surfaces in their slab's thickness and in how fully they're ended."], "members": [{"member": "SiH4", "note": "0.6 per nm²; no bond to the surface; counted from a metastable form of the clean slab; its class is unchecked against measurements", "r²SCAN+rVV10": -0.23, "rev-vdW-DF2": -0.2, "RPBE-D3": -0.22, "HSE06-D3": -0.29, "ωB97M-V": -0.25}, {"member": "PH3", "note": "0.6 per nm²; no bond to the surface; counted from a metastable form of the clean slab; its class is unchecked against measurements", "r²SCAN+rVV10": -0.3, "rev-vdW-DF2": -0.26, "RPBE-D3": -0.29, "HSE06-D3": -0.35, "ωB97M-V": -0.31}, {"member": "H2S", "note": "0.6 per nm²; hydrogen-bonded; counted from a metastable form of the clean slab; its class is unchecked against measurements", "r²SCAN+rVV10": -0.46, "rev-vdW-DF2": -0.41, "RPBE-D3": -0.46, "HSE06-D3": -0.49, "ωB97M-V": -0.42}, {"member": "HCl", "note": "0.6 per nm²; hydrogen-bonded; counted from a metastable form of the clean slab; the search also met a lower product of a reaction, at -0.78 eV in r²SCAN+rVV10; its class is unchecked against measurements", "r²SCAN+rVV10": -0.45, "rev-vdW-DF2": -0.41, "RPBE-D3": -0.42, "HSE06-D3": -0.44, "ωB97M-V": -0.41}], "agreement": {"margin": 0.05, "all methods": {"on_each_member's_sign": {"agree": 4, "disagree": 0}, "on_each_pair's_order": {"agree": 5, "disagree": 0, "too_close_to_tell": 1}}, "rev-vdW-DF2 against r²SCAN+rVV10": {"on_each_member's_sign": {"agree": 4, "disagree": 0}, "on_each_pair's_order": {"agree": 5, "disagree": 0, "too_close_to_tell": 1}, "mean_difference": 0.04, "mean_absolute_difference_as_percent_of_the_mean_size": 11.1, "mean_absolute_difference_in_changes_between_members_as_percent_of_their_mean_size": 7.1}, "RPBE-D3 against r²SCAN+rVV10": {"on_each_member's_sign": {"agree": 4, "disagree": 0}, "on_each_pair's_order": {"agree": 5, "disagree": 0, "too_close_to_tell": 1}, "mean_difference": 0.0125, "mean_absolute_difference_as_percent_of_the_mean_size": 3.5, "mean_absolute_difference_in_changes_between_members_as_percent_of_their_mean_size": 10.7}, "HSE06-D3 against r²SCAN+rVV10": {"on_each_member's_sign": {"agree": 4, "disagree": 0}, "on_each_pair's_order": {"agree": 5, "disagree": 0, "too_close_to_tell": 1}, "mean_difference": -0.0325, "mean_absolute_difference_as_percent_of_the_mean_size": 10.4, "mean_absolute_difference_in_changes_between_members_as_percent_of_their_mean_size": 27.4}, "ωB97M-V against r²SCAN+rVV10": {"on_each_member's_sign": {"agree": 4, "disagree": 0}, "on_each_pair's_order": {"agree": 5, "disagree": 0, "too_close_to_tell": 1}, "mean_difference": 0.0125, "mean_absolute_difference_as_percent_of_the_mean_size": 7.6, "mean_absolute_difference_in_changes_between_members_as_percent_of_their_mean_size": 27.4}}}]}